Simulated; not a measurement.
{"formula": "Ba2Y3Sn4", "space_group": "P2_1/c", "property": "plasma frequency and Fermi velocity", "method": {"name": "r²SCAN", "program": "The DFT code and BoltzTraP2 26.3.1", "known_error": "In our tests on 28 metals, its plasma frequencies missed the measured ones by 13% in the median and were mostly too high, most of all in the magnets Fe and FeSn, at 1.7 and 2.6 times the measured."}, "notes": ["BoltzTraP2 interpolated the bands from 288 irreducible k-points. The sums over the Fermi surface are at 300 K, without spin–orbit coupling. The plasma frequency is Drude's, unscreened. All electrons are taken to have one mean free path λ, which isn't calculated. Correlations that make electrons heavier are left out.", "These are the figures of the magnetic order that is given, and can change much with that order."], "caution": "Some of these results are doubtful; see the notes after them.", "structure": {"cell": {"a": 8.553, "b": 8.701, "c": 8.298, "beta": 107.55}, "sites": [["Ba", "4e", 0.3117, 0.1735, 0.4359], ["Y", "2a", 0, 0, 0], ["Y", "4e", 0.2496, 0.6676, 0.2461], ["Sn", "4e", 0.0043, 0.6268, 0.8668], ["Sn", "4e", 0.4122, 0.5414, 0.6253]], "relaxed_in": "r²SCAN", "starting_structure": "a guess, made by putting other elements into another crystal's structure, and relaxing or resizing it with learned potentials"}, "values": {"plasma_frequency_eV": 0.77, "rms_fermi_velocity_1e5_m_per_s": 1.97, "resistivity_times_mean_free_path_1e-16_ohm_m2": 186, "lowest_plasma_frequency_eV": 0.52, "highest_plasma_frequency_eV": 0.97, "resistivity_times_mean_free_path_along_best_axis_1e-16_ohm_m2": 131, "resistivity_times_mean_free_path_along_worst_axis_1e-16_ohm_m2": 311, "spin_polarisation_of_current_percent": 42}, "ground_state": {"method": "r²SCAN", "program": "dft", "energy_above_hull_meV_per_atom": 3, "magnetic_order": "ferromagnetic", "kind_of_order_is_decided_in_this_method": false}, "notes_on_the_results": {"notes": ["The plasma frequency is 0.97 eV at 6° from c, 0.76 along b and 0.52 at 6° from the normal to the bc plane, with a root mean square of 0.77.", "The resistivity times λ is 131 × 10⁻¹⁶ Ω m² at 9° from c, 190 along b and 311 at 9° from the normal to the bc plane, with a harmonic mean of 186.", "The mean plasma frequency is 0.65 eV for the majority spin and 0.41 eV for the minority spin, which add in squares. In these sums the two spins have 0.08 and 0.12 states per eV and atom, with root-mean-square velocities of 2.63 and 1.36 × 10⁵ m/s. With one relaxation time, the current's spin polarisation is 42%, in favour of the majority spin.", "In this method it has few carriers, whose number rests on a slight overlap of the bands, so these figures are only rough.", "The remaining notes are on the crystal's structure and ground state.", "The magnetic order is undecided, since the lowest states are too close to rank with confidence. DFT often gives a metal weak moments that the real one lacks, so this one's may not be real."]}, "run_times": {"this_property": ["r²SCAN single point with band energies, 5 runs (18 atoms, 180 k-points, spin-polarised): from 85 s (bands at 48 k-points) to 2.2 min (bands at 320 k-points) on 16 vCPUs, summing to 9.2 min.", "BoltzTraP2, band interpolation and Boltzmann transport, 3 runs (18 atoms, 14 bands): from 3 s (48 irreducible k-points) to 5 s (113 irreducible k-points) on 4 vCPUs (Intel Xeon), summing to 12 s.", "Together these used 2.5 vCPU-hours."]}}